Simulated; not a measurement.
{"title": "Li dissolved in ordered TiTaN₂", "series": ["Guests in ordered TiTaN₂, between the sites", "Guests in ordered TiTaN₂, on the Ta site", "Guests in ordered TiTaN₂, on the Ti site", "Li in conducting nitrides, between the sites", "Li in conducting nitrides, on a metal's site"], "method": "Plane-wave PAW DFT in our DFT code, in a neutral periodic cell of the ideal crystal, of fixed size, at 0 K, with no zero-point energy or spin–orbit coupling. The learned potential PET-OMat-S 1.0 proposed starting structures, and gives none of the values. r²SCAN relaxed them with quicker settings: a 2×2×2 k-mesh, a smearing of 0.2 eV, coarser grids, larger cores for a host's late metals, and plane waves that fade out around 390 eV. r²SCAN's energies are single points at those structures, on a 6×6×6 mesh (interpolated from a coarser one) with that cutoff at 510 eV and a search for lower electronic and magnetic states, and are extrapolated from a smearing of 0.1 eV to none. PBEsol, RPBE and optB86b-vdW gave single points on the coarse mesh, with spin only where r²SCAN has moments and with those structures stretched to each one's own lattice, and take r²SCAN's correction for the mesh. Tantalum has 13 valence electrons.", "definitions": "A solution energy is that of putting one guest atom in the crystal, and is positive where that costs energy. The guest comes from body-centred cubic Li. A removed host atom joins its own pure element (hexagonal close-packed Ti; body-centred cubic Ta; N₂ gas), so energies for different sites aren't for one equilibrium. A relaxation volume is by how much the defect would swell the crystal at a fixed shape (which the bulk modulus also assumes), from the cell's pressure. The strain energy is roughly what that swelling would take off the solution energy, and hasn't been taken off.", "known_errors": "These solution energies haven't been checked against measurements. In tests, a final mesh 1.6 times as dense moved 9 solution energies by 0.03 eV on average (0.9% of their size, and 0.06 eV at most). Cells of twice the size moved 15 solution energies by 0.05 eV on average (1.4% of their size, and 0.19 eV at most). VASP in our DFT code's place moved 9 solution energies by 0.01 eV on average (0.3% of their size, and 0.03 eV at most).", "host": {"name": "ordered TiTaN₂", "structure": "rock salt with its two metals in the γ-LiFeO₂ order, as a model of the random alloy", "space_group": "I4_1/amd (141)", "r²SCAN lattice constants, Å": [4.319, 4.319, 8.647], "r²SCAN bulk modulus, GPa": 322, "supercell": "128 sites, at least 12.22 Å from their images", "formation energy, eV per atom": {"r²SCAN": -1.5, "PBEsol": -1.53, "RPBE": -1.12, "optB86b-vdW": -1.53}, "r²SCAN mean Bader charges, e": {"Ti": 1.74, "Ta": 2.06, "N": -1.9}}, "sites": {"on the Ti site": {"solution energy, eV": {"against pure Ti": {"r²SCAN": -0.04, "PBEsol": 0.68, "RPBE": 0.08, "optB86b-vdW": 0.46}}, "agreement": "r²SCAN, PBEsol, RPBE and optB86b-vdW put it from -0.04 to 0.68 eV, and differ on its sign.", "in r²SCAN": {"guest's nearest atoms' distances, Å": {"N": [2.07, 2.09, 2.16, 2.16, 2.17, 2.17]}, "guest's Bader charge, e": 0.89, "guest's Bader volume, Å³": 2.6, "guest's moment, μB": 0.0, "relaxation volume, Å³": -1.4, "those distances in the perfect crystal, Å": {"N": [2.14, 2.14, 2.16, 2.16, 2.16, 2.16]}, "guest's distance from the site, Å": 0.01, "largest move of a host atom, Å": 0.1, "strain energy of the fixed cell, eV": 0.0, "atoms around the guest (x y z from it, Å)": "N 0.00 0.00 -2.07; N 0.00 0.00 2.09; N 2.16 0.01 -0.02; N -2.16 -0.02 -0.02; N 0.01 -2.17 0.01; N -0.01 2.17 0.01; Ta -2.13 2.09 -0.01; Ta 2.13 -2.09 -0.01; Ti 0.01 2.10 2.12; Ti -0.01 -2.10 2.12; Ta 2.12 2.11 -0.01; Ta -2.11 -2.12 -0.01; Ta -0.01 -2.06 -2.17; Ta -2.09 0.02 2.14; Ta 2.09 -0.01 2.15; Ta 0.00 2.06 -2.18; Ti -2.11 0.01 -2.14; Ti 2.11 -0.01 -2.14"}}, "on the Ta site": {"solution energy, eV": {"against pure Ta": {"r²SCAN": -1.66, "PBEsol": -0.56, "RPBE": -1.29, "optB86b-vdW": -0.88}}, "agreement": "r²SCAN, PBEsol, RPBE and optB86b-vdW put it from -1.66 to -0.56 eV, a spread of 66% of r²SCAN's value.", "in r²SCAN": {"guest's nearest atoms' distances, Å": {"N": [2.15, 2.15, 2.15, 2.16, 2.16, 2.17]}, "guest's Bader charge, e": 0.89, "guest's Bader volume, Å³": 2.7, "guest's moment, μB": 0.0, "relaxation volume, Å³": -2.3, "those distances in the perfect crystal, Å": {"N": [2.16, 2.16, 2.16, 2.16, 2.19, 2.19]}, "guest's distance from the site, Å": 0.0, "largest move of a host atom, Å": 0.12, "strain energy of the fixed cell, eV": 0.0, "atoms around the guest (x y z from it, Å)": "N 2.15 0.02 0.01; N 0.00 0.01 2.15; N -2.15 -0.01 0.01; N 0.01 -2.16 0.00; N 0.00 -0.01 -2.16; N -0.01 2.17 -0.01; Ti 0.01 2.09 -2.07; Ti -0.01 -2.10 -2.07; Ti 2.11 -0.01 2.07; Ti -2.12 0.01 2.06; Ta 0.01 2.08 2.10; Ti 2.11 -2.07 -0.01; Ti -2.09 -2.09 -0.02; Ta -0.01 -2.07 2.12; Ti 2.09 2.10 -0.01; Ti -2.12 2.07 0.00; Ta -2.09 0.03 -2.10; Ta 2.10 0.00 -2.11"}}, "added, as an interstitial": {"solution energy, eV": {"r²SCAN": 3.53, "PBEsol": 4.08, "RPBE": 3.79, "optB86b-vdW": 3.86}, "agreement": "r²SCAN, PBEsol, RPBE and optB86b-vdW put it from 3.53 to 4.08 eV, a spread of 16% of r²SCAN's value.", "in r²SCAN": {"form": "The guest lies off the sites, 1.79 Å from the nearest.", "guest's nearest atoms' distances, Å": {"N": [1.79, 1.79, 1.86, 1.86], "Ti": [2.14, 2.14], "Ta": [2.24, 2.24]}, "guest's Bader charge, e": 0.79, "guest's Bader volume, Å³": 2.0, "guest's moment, μB": 0.0, "relaxation volume, Å³": 9.9, "atoms around the guest (x y z from it, Å)": "N 1.08 -0.93 -1.08; N -1.08 -0.93 1.08; N -1.03 1.16 -1.03; N 1.03 1.16 1.04; Ti -1.30 -1.13 -1.28; Ti 1.30 -1.13 1.28; Ta 1.23 1.39 -1.25; Ta -1.23 1.39 1.25; N -1.05 -3.16 -1.07; N 1.05 -3.16 1.07", "strain energy of the fixed cell, eV": 0.08}}}, "run_times": ["r²SCAN relaxation of the perfect supercell, in our DFT code (128 atoms): 82 s on 16 vCPUs (AMD EPYC).", "r²SCAN single points at the full cutoff, on the fine mesh with a search for lower electronic states, and on the coarse mesh, in our DFT code, 6 runs (128 to 129 atoms): 541 to 992 s each on 32 vCPUs (AMD EPYC, Intel Xeon).", "single points in PBEsol, RPBE, optB86b-vdW, in our DFT code, 4 runs (128 to 129 atoms): 118 to 421 s each on 8 vCPUs (AMD EPYC).", "relaxations of a reference crystal or molecule in each functional, in our DFT code, 10 runs (1 to 8 atoms): 4 to 110 s each on 8 vCPUs (AMD EPYC).", "a search for single sites' forms with the learned potential PET-OMat-S 1.0, which only proposes structures, 2 runs (128 atoms): 55 to 132 s each on 4 vCPUs (AMD EPYC, Intel Xeon).", "r²SCAN relaxations of one site, in our DFT code, 2 runs (128 atoms): 235 to 250 s each on 8 vCPUs (AMD EPYC, Intel Xeon).", "a search for forms and paths with the learned potential PET-OMat-S 1.0, which only proposes structures (129 atoms): 365 s on 8 vCPUs (Intel Xeon).", "a stretch of the search for the lowest path, which is many r²SCAN relaxations and elastic bands, in our DFT code (129 atoms): 2,136 s on 16 vCPUs (AMD EPYC)."]}